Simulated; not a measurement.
{"reaction": "Ga(C2H5)2(CH3O) + CH3OH → Ga(C2H5)(CH3O)2 + C2H6", "what": "Protolysis in the gas: the CH3O of CH3OH takes the place of C2H5 on Ga, and that leaves with its H.", "about": "One reaction of two uncharged molecules in the gas. The first is a precursor for atomic layer or chemical vapour deposition, a fragment of one or the product of its earlier exchanges, and the other a co-reactant, etchant, by-product or radical that it may meet. Such reactions run where doses overlap, and are only analogues of those on a surface. The reaction was listed by rule, so the same pair may react faster in another way, and its molecules may never have been made. Each is taken as a monomer, though some, such as BH3 and many of Al's, dimerise. Formulas show which atoms are joined, and no multiple bonds.", "method": {"program": "PySCF 2.15.1, in Gaussian basis sets with density fitting. Elements beyond Kr have scalar-relativistic core potentials, and lighter ones no relativity.", "search": "The learned potential OrbMol-v2 searched each molecule's shapes, conformers and spins. It sought the path from random guesses with the bonds half made, and by drawing the free molecules together, and followed each saddle down on both sides. Isomers of one complex are taken to interconvert freely.", "structures": "The lowest few forms of each molecule and the lowest path's saddles were relaxed in ωB97X-D3(BJ), in def2-TZVP with def2-SVP on C and H. So were that path's intermediates, and the reactants' complex and the deepest one where the potential binds them by over 34 kJ/mol, in one whole spin. That functional also gave the harmonic vibrations (by finite differences), the dipoles, the Mayer bond orders and the Hirshfeld charges, whose free atoms are spherical, spin-restricted Hartree–Fock ones.", "energies": "Single points on those structures in def2-TZVPD, with no counterpoise correction. ωB97M-V is the main method, and each molecule has the spin that is lowest in it. Open shells are unrestricted, and so is a singlet saddle, pair's complex or molecule with a partly filled d shell, where ωB97X-D3(BJ) finds that lower. Those states were tested for stability only in that functional, from which the others start. The d⁰ molecules of Cr, Ru and Os were tested too, unless a doubt says otherwise, but are taken as open shells only where all four functionals prefer that by 8 kJ/mol or more, since exact exchange favours it. Other singlet molecules are restricted and untested. r²SCAN has no exact exchange, and usually puts barriers too low. Spin–orbit coupling is left out, but for the levels of free O, OH and halogen atoms, which are from separate first-order PBE0 runs in our DFT code.", "CCSD(T)": "On restricted Hartree–Fock orbitals with a frozen core, in def2-TZVPP, plus MP2's change on going to def2-QZVPP. It isn't extrapolated to a complete basis. Transition metals' outer s and p shells, and the d shells of Ga to Br and In to I, are correlated in these valence bases with no counterpoise correction, which overbinds their saddles and complexes (by up to 26 kJ/mol, or 39%, in a few tests in MP2).", "thermal_terms": "Ideal gases at 1 bar, of rigid rotors with unscaled harmonic vibrations, each in one conformer. The entropy of modes under about 100 cm⁻¹ is damped by Grimme's formula. All the methods share these terms.", "rates": "Transition-state theory from the free reactants over each saddle, with Eckart's tunnelling. That is in series with their meeting, as hard spheres 5 Å across, and with the products' parting, by detailed balance with such a meeting (or for a single product, with its falling apart at kT/h). They're forward rates, in the limit of high pressure, with any complex in a steady state. An error of 10 kJ/mol changes one eightfold at 300 °C. The shared entropies' error can be tenfold too, and isn't in the spread."}, "known_errors": ["Against measurements on small molecules, ωB97M-V missed three of our five marks. Its reaction enthalpies are off by 7 kJ/mol on average (8%) in 27 cases with no transition metal, which passed, and by 20 (24%) in 14 with one, which missed. Its 16 rates of abstraction are off threefold on average, which passed. Its 12 other rates are off twentyfold, and their changes between like cases by 106%, which missed. The worst are its only two of transition metals: Ti(NMe2)4 with NH3 is ten million times too slow, for no known reason, and Fe(CO)4 with H2, which changes spin, 20,000 times too fast. Its 20 activation energies are off by 7 kJ/mol (42%), which missed. In that order CCSD(T), which lacks that Ti case, is off by 6%, 16%, elevenfold, eightfold and 21%. Four more cases have no calculated rate. Nearly all the rates are of silanes and germanes, and none is of Mo, W, Ru, Rh or Ir, nor of an exchange between centres, a silylation, an addition to an oxo or a transfer of O.", "In 47 random cases with a rate, most of them small, a separate search from other random starts gave one over ten times higher in 1 (2%), by 300,000 times, and over ten times lower in 2.", "DFT refines only the potential's lowest saddle for a stage, unless that fails. "], "molecules": {"Ga(C2H5)2(CH3O)": {"spin": "singlet", "reacting_bonds": ["Ga–C 1.97 Å, order 1.03"], "charges_e": ["Ga +0.55"], "dipole_D": 1.67, "symmetry_number": 1}, "CH3OH": {"spin": "singlet", "reacting_bonds": ["H–O 0.96 Å, order 0.98"], "dipole_D": 1.78, "symmetry_number": 1}, "Ga(C2H5)(CH3O)2": {"spin": "singlet", "reacting_bonds": ["Ga–O 1.79 Å, order 1.04"], "charges_e": ["Ga +0.60"], "dipole_D": 1.97, "symmetry_number": 1}, "C2H6": {"spin": "singlet", "reacting_bonds": ["H–C 1.10 Å, order 0.98"], "dipole_D": 0.0, "symmetry_number": 6}}, "reaction_enthalpy_at_298_K_kJ_mol": {"ωB97M-V": -77.4, "PW6B95-D3(BJ)": -80.7, "PBE0-D3(BJ)": -74.2, "r²SCAN-D4": -83.3, "CCSD(T)": -77.9, "range": "9.1 kJ/mol, 12% of their mean size", "signs": "agree"}, "of_which_zero_point_kJ_mol": 1.7, "reaction_entropy_at_298_K_J_mol_K": -11.5, "ωB97M-V_reaction_free_energy_at_1_bar_kJ_mol": {"100 °C": -72.9, "200 °C": -71.4, "300 °C": -69.7, "400 °C": -68.0}, "paths": [{"whole_spin": "singlet", "tries": 208, "path": "The lowest found. A lower one may exist.", "stages": [{"saddle_between": "the reactants' complex and the products' complex, by descents on the potential, whose saddle is like this one", "imaginary_mode_cm-1": "1400i", "enthalpy_over_the_free_reactants_at_298_K_kJ_mol": {"ωB97M-V": 45.9, "PW6B95-D3(BJ)": 47.9, "PBE0-D3(BJ)": 38.8, "r²SCAN-D4": 28.2, "range": "19.7 kJ/mol, 49% of their mean size", "signs": "agree"}, "of_which_zero_point_kJ_mol": -4.5, "entropy_at_298_K_J_mol_K": -176.3, "parting": ["Ga–C 2.21 Å, order 0.56", "H–O 1.23 Å, order 0.43"], "forming": ["Ga–O 1.98 Å, order 0.54", "H–C 1.43 Å, order 0.41"], "other_bonds_between_the_two": ["Ga–H 1.85 Å, order 0.13"], "charge_on_the_first_reactants_atoms_e": 0.04, "structure_Å": "Ga 0.00 0.00 0.00; C 1.20 0.47 -1.47; H 1.84 1.29 -1.12; H 0.60 0.88 -2.30; C 2.04 -0.72 -1.95; H 2.72 -0.43 -2.77; H 1.40 -1.54 -2.32; H 2.65 -1.14 -1.14; C -1.75 -1.22 -0.58; H -2.41 -1.85 0.04; H -2.28 -0.25 -0.58; C -1.64 -1.78 -2.00; H -1.10 -2.74 -2.00; H -1.08 -1.10 -2.66; H -2.62 -1.95 -2.46; C -1.49 0.99 2.20; H -1.06 0.68 3.17; H -2.06 1.92 2.37; H -2.22 0.21 1.91; O -0.49 1.21 1.24; C 0.34 -1.96 2.24; H -0.69 -1.85 2.63; H 0.68 -2.98 2.48; H 0.98 -1.24 2.77; O 0.39 -1.76 0.84; H -0.69 -1.70 0.25"}], "lowest_complexes_found": [{"what": "the reactants' complex", "enthalpy_over_the_free_reactants_at_298_K_kJ_mol": {"ωB97M-V": -60.6, "PW6B95-D3(BJ)": -55.2, "PBE0-D3(BJ)": -57.3, "r²SCAN-D4": -61.1, "range": "5.9 kJ/mol, 10% of their mean size", "signs": "agree"}, "entropy_at_298_K_J_mol_K": -162.7, "parting": ["Ga–C 1.97 Å, order 1.01", "H–O 0.98 Å, order 0.89"], "forming": ["Ga–O 2.15 Å, order 0.35", "H–C 3.49 Å, order 0.00"], "charge_on_the_first_reactants_atoms_e": -0.17}]}], "rates": {"°C": [100, 200, 300, 400], "log10_rate_constant_cm3_per_molecule_and_s": {"ωB97M-V": [-21.4, -20.1, -19.2, -18.4], "PW6B95-D3(BJ)": [-21.7, -20.3, -19.3, -18.6], "PBE0-D3(BJ)": [-20.4, -19.3, -18.5, -17.9], "r²SCAN-D4": [-19.0, -18.2, -17.6, -17.1], "range": [2.7, 2.1, 1.7, 1.5]}, "ωB97M-V_log10_chance_per_collision": [-12.0, -10.8, -9.9, -9.2], "ωB97M-V_limited_at_300_°C_by": "a saddle", "ωB97M-V_tunnelling_factor_at_the_highest_saddle": [4.2, 2.3, 1.7, 1.5]}, "run_times": ["search over shapes, conformers and spins, with the learned potential OrbMol-v2, 4 runs (6 to 20 atoms): 12 to 72 s each on 4 vCPUs (AMD EPYC).", "ωB97X-D3(BJ) relaxations and vibrations, and single points in four functionals, in PySCF, 2 runs (18 to 20 atoms): 746 to 993 s each on 8 vCPUs (AMD EPYC).", "ωB97X-D3(BJ) relaxations and vibrations, and single points in four functionals, in PySCF, 2 runs (6 to 8 atoms): 31 to 34 s each on 4 vCPUs (AMD EPYC).", "search for a reaction's path, with the learned potential OrbMol-v2, 2 runs (26 atoms): 587 to 1,001 s each on 16 vCPUs (AMD EPYC, Intel Xeon).", "ωB97X-D3(BJ) saddle search and vibrations, and single points in four functionals, in PySCF (26 atoms): 2,185 s on 8 vCPUs (Intel Xeon).", "ωB97X-D3(BJ) relaxation of a complex, its vibrations, and single points in four functionals, in PySCF (26 atoms): 4,223 s on 8 vCPUs (AMD EPYC).", "CCSD(T) in a triple-zeta basis, and MP2 in that and a quadruple-zeta one, in PySCF, 2 runs (18 to 20 atoms): 3,369 to 4,453 s each on 32 vCPUs (AMD EPYC).", "CCSD(T) in a triple-zeta basis, and MP2 in that and a quadruple-zeta one, in PySCF, 2 runs (6 to 8 atoms): 21 to 32 s each on 4 vCPUs (AMD EPYC, Intel Xeon)."]}